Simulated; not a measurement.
{"formula": "FrRb4F5", "space_group": "C2/m", "property": "effective masses", "method": {"name": "r²SCAN without spin–orbit coupling or phonons, as the bare bands' conductivity masses, averaged over each edge's carriers at 300 K", "program": "The DFT code and BoltzTraP2 26.3.1"}, "notes": ["A carrier's mass is the harmonic mean over directions.", "The distance to the next band is the least at one k-point, among the states within 0.1 eV of the edge.", "Spin–orbit coupling on its heavy atoms can change the masses markedly.", "Values are capped at 50 mₑ. A heavier mass is only rough, and the interpolation's noise can make it far too light.", "Coordinates of k are in the reciprocal axes of the conventional cell.", "The remaining notes are on the crystal's structure and ground state.", "Nearly all the compounds of Fr from which the hull is built are copies of like elements' compounds, so a missing competing phase is likelier than usual.", "The gap of a halide in r²SCAN is typically 25 to 35% too narrow, by our tests.", "With spin–orbit coupling a gap in r²SCAN is usually too narrow, so it needn't be nearer the real one than the gap without."], "caution": "Some of these results are doubtful; see the notes after them.", "structure": {"cell": {"a": 13.472, "b": 4.064, "c": 9.953, "beta": 119.44}, "sites": [["Fr", "2a", 0, 0, 0], ["Rb", "4i", 0.2006, 0, 0.7938], ["Rb", "4i", 0.4014, 0, 0.5969], ["F", "2c", 0, 0, 0.5], ["F", "4i", 0.2048, 0, 0.3133], ["F", "4i", 0.3904, 0, 0.1096]], "relaxed_in": "r²SCAN", "starting_structure": "a guess, made by putting other elements into another crystal's structure, with its cell estimated from like compounds, by learned potentials and a fit to DFT's volumes"}, "values": {"electron_mass_mₑ": 0.45, "electron_masses_by_direction_mₑ": {"along b": 0.42, "across that direction": 0.46}, "electron_density_of_states_mass_mₑ": 0.44, "effective_density_of_conduction_states_at_300_K_per_cm3": 7.3e+18, "conduction_bottom_at": "Γ", "distance_to_the_next_conduction_band_eV": 1.49, "hole_mass_mₑ": 16, "hole_masses_by_direction_mₑ": {"along b": 8.6, "at 18° from the normal to the ab plane": 19, "at 18° from a": "over 50"}, "hole_density_of_states_mass_mₑ": 20, "effective_density_of_valence_states_at_300_K_per_cm3": 2.3e+21, "valence_top_at": "zone-boundary point k = (0.5, 0.5, 0)", "distance_to_the_next_valence_band_eV": 0.0}, "ground_state": {"method": "r²SCAN", "program": "dft", "energy_above_hull_meV_per_atom": 10, "magnetic_order": "none"}, "notes_on_the_results": {"notes": ["Holes, whose edge lies at the zone-boundary point k = (0.5, 0.5, 0): 8.56 mₑ along b, 19.4 at 18° from the normal to the ab plane and 57 at 18° from a, with a harmonic mean of 16.1. Their density-of-states mass, with all bands and valleys, is 20.1 mₑ. At the edge's own wavevector, the next band lies 0.07 eV lower. Among the states within 0.1 eV of the edge, that vertical distance falls to zero."], "on_the_method": {"known_error": "We have no test on bands as narrow as its holes', whose masses depend strongly on the functional, and whose real carriers often hop as small polarons, while in our tests the electrons' masses of 12 semiconductors were 8% off HSE06's."}}, "run_times": {"this_property": ["r²SCAN single point with band energies, 2 runs (10 atoms, 48 k-points): 11 s (bands at 5 k-points) and 27 s (bands at 69 k-points) on 4 vCPUs (Intel Xeon).", "r²SCAN single point with band energies, 4 runs (10 atoms, 48 k-points): from 14 s (bands at 130 k-points) to 27 s (bands at 320 k-points) on 16 vCPUs (Intel Xeon), summing to 82 s.", "BoltzTraP2, band interpolation and Boltzmann transport (10 atoms, 11 bands, 467 irreducible k-points): 30 s on 4 vCPUs (AMD EPYC).", "Together these used 26 vCPU-minutes."]}}